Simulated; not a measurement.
{"title": "Electromigration barriers: the Al interstitial in AuAl", "crystal": {"formula": "AuAl", "structure": "space group P2_1/m", "space group": "P2_1/m (11)", "r²SCAN conventional cell's edges in Å, and its angles": [6.331, 3.42, 6.349, 90.0, 92.222, 90.0]}, "method": "Plane-wave PAW DFT in our DFT code, in a periodic cell of 96 sites, at the perfect crystal's lattice at 0 K, with no spin–orbit coupling or zero-point energy. The learned potential PET-MAD proposed the starting structures, and gives none of the values. Structures and vibrations are r²SCAN's, without spin, with 0.25 eV of Gaussian smearing and k-points about 0.25 Å⁻¹ apart. Energies are single points on an interpolated mesh that is three times as fine, extrapolated from 0.15 eV of smearing to none, each with a search for lower electronic and magnetic states at 0.34 Å⁻¹. PBEsol and RPBE take those structures, scaled to their own volumes of the crystal. The smooth cutoff's middle is 420 eV in r²SCAN and 360 eV in the others. Each energy is corrected to zero pressure, by r²SCAN's stress and bulk modulus. The vibrations of form 2, form 3, form 4, form 6, the saddle of hop 2 and the saddle of hop 8 were run separately, in 44 minutes on an H100, and aren't among its listed runs.", "lab_check": "This method missed its lab check. The main method differed from the measured values of 12 energies of vacancies' formation and migration by 12% on average; 5 elements' activation energies of self-diffusion by 3% on average; 5 elements' diffusion coefficients at high temperatures by a factor of 6.9 on average (all too low); 7 tracers' activation energies in compounds by 27% on average (5 too high); and 4 tracers' diffusion coefficients in compounds by a factor of 110 on average (all too low). Those are in Al, Co, Cu, Mo, MoSi2, Ni2Si, Ni3Al, NiAl, TiAl and W, and we found no firm value for Ru, Rh or Ir. Only the compounds' tracers were outside our limits. Compounds were taken as exactly stoichiometric, though a slight excess of one element can move their energies by more than these misses.", "our_tests": "In r²SCAN, in five or six crystals of high symmetry, cells of over twice the size moved 24 single defects' formation energies by 2% on average (0.13 eV at most), and 10 vacancies' barriers by 2% (0.08 eV). One of those cells' 9 searches for an interstitial missed its lowest form, by 0.2 eV. Denser k-points moved such energies by under 1% on average, and prefactors by up to threefold. A second search, on another potential, repeated 20 of 20 defects' barriers, and VASP's single points differed on 13 by under 1% on average (0.04 eV at most). A search can still miss a lower form or route. ", "about": "As this defect travels it carries 1 Al atom with it. A migration barrier is the highest saddle of the lowest route found on which the defect advances without end, over the lowest form that has the same atoms, which needn't lie on that route. How much it carries depends on its number too, so the activation energy adds its formation energy, with atoms taken from or given to the bulk. That is an effective energy at 300 °C, with the chemical potentials that the bulk's single defects set at the exact composition. Rates are from classical harmonic transition-state theory, with the forms in equilibrium with each other, and are poor for barriers under about 0.15 eV. All methods use r²SCAN's vibrations of all the free atoms, in which any mode under 0.7 THz counts as that, but for a saddle's unstable one. Diffusion is that of a walk on the listed hops. A hop with no prefactor of its own takes that of r²SCAN's limiting one, and a form with no vibrations of its own takes the entropy of r²SCAN's lowest. The walk's count of parallel paths can be threefold off. The temperatures stand for a working chip, an accelerated test and the hottest step in making its wiring, at zero pressure. The current's force isn't calculated here. Lengths are in Å, volumes in Å³, charges in e and moments in μB. Bader charges are rough, and are left out where the program found their basins unstable.", "search": {"about": "The potential tried the extra atom's hops, alone and in exchange with a neighbour. The defect could have at most two further misplaced atoms or empty sites, within about 5 Å. It sought no saddle over 7 eV. r²SCAN screened the likely hops by single points, and refined the lowest routes by climbing-image elastic bands.", "on the potential": {"forms": 12, "elastic bands": 244}, "in r²SCAN": {"single points": 38, "relaxations": 9, "elastic bands": 12}}, "effective formation energy of its lowest form, eV": {"r²SCAN": 1.96, "PBEsol": 1.97, "RPBE": 1.71, "spread": "0.26 eV, or 14% of their mean size"}, "supercell": [[12.6613, 0.0, 0.0009], [0.4934, 0.0, -12.6877], [6.084, 10.2602, 6.3443]], "perfect crystal, in r²SCAN": {"Al": {"mean Bader charge": 1.92, "mean Bader volume": 7.05}, "Au": {"mean Bader charge": -1.92, "mean Bader volume": 27.25}}, "forms, with energies over each method's lowest": [{"form": 1, "energy, eV": {"r²SCAN": 0.0, "PBEsol": 0.0, "RPBE": 0.0}, "in r²SCAN": {"parts": [{"part": "Al interstitial", "neighbours": {"Al": "2 at 2.51, 1 at 2.63, 1 at 2.70", "Au": "2 at 2.57, 1 at 2.62, 2 at 2.66, 1 at 2.69"}}], "structure": {"elements, in order": "Al49Au48", "positions": [[5.8658, 2.5663, -1.0596], [13.3439, 0.9, -5.2073], [6.0421, 2.5663, -5.0788], [2.9074, 0.8496, -2.0245], [6.0791, 2.5669, -7.7084], [13.6109, 0.8428, -11.542], [3.9377, 2.565, -10.634], [3.1599, 0.8489, -8.4209], [12.189, 2.5642, -1.1065], [7.2012, 0.3432, -5.1888], [10.0024, 2.5645, -4.2365], [9.2512, 0.8229, -2.0247], [12.4415, 2.5644, -7.4992], [7.2843, 0.8192, -11.5623], [10.2926, 2.5642, -10.6141], [9.4714, 0.8807, -8.3738], [12.2146, 5.97, -1.1343], [7.1936, 4.7934, -5.1887], [9.9552, 6.0009, -4.3324], [9.2494, 4.3058, -2.0273], [12.437, 5.9541, -7.449], [6.7888, 4.3109, 1.1272], [9.7505, 5.9709, 2.0382], [9.4718, 4.2488, -8.3763], [12.2225, 9.3248, -1.1931], [7.0455, 7.7527, -5.2076], [9.9822, 9.3724, -4.2978], [9.2788, 7.735, -2.0193], [11.9534, 9.4247, 5.2209], [6.791, 7.7072, 1.1239], [9.7572, 9.3885, 2.0443], [9.0282, 7.7589, 4.2221], [5.869, 5.9649, -1.1237], [13.3457, 4.2313, -5.2094], [16.3344, 6.0006, -4.2994], [2.9078, 4.2805, -2.0218], [6.1379, 6.0646, -7.5391], [13.1196, 4.2868, 1.1424], [16.0662, 6.0173, 2.0462], [3.1595, 4.2808, -8.4203], [5.8603, 9.4375, -1.105], [13.3659, 7.6828, -5.2174], [16.3274, 9.4199, -4.3049], [15.6058, 7.6315, -2.123], [5.6381, 9.4221, 5.2087], [13.1269, 7.6402, 1.1394], [16.04, 9.3902, 2.0125], [15.3627, 7.6547, 4.3225], [16.1352, 2.5656, -4.2595], [1.9666, 2.5622, -0.0991], [4.6232, 0.7798, -6.2708], [5.2563, 0.8513, -3.2038], [2.2178, 2.5634, -6.5121], [4.3551, 0.8366, 0.1527], [14.2204, 2.5654, -9.4967], [5.5272, 0.8067, -9.5764], [8.2994, 2.5674, -0.0551], [10.9002, 0.9032, -6.1932], [7.6666, 2.5614, -3.0215], [11.5838, 0.8096, -3.1976], [8.4165, 2.57, -6.3371], [10.694, 0.8578, 0.1405], [7.9147, 2.5635, -9.5264], [11.8536, 0.833, -9.5269], [8.3074, 5.9987, -0.1326], [10.9025, 4.2271, -6.1943], [7.641, 6.0575, -3.0472], [11.5831, 4.3205, -3.1988], [8.6399, 6.1321, -6.643], [10.6956, 4.2722, 0.1384], [7.4045, 6.0038, 3.163], [11.8535, 4.2962, -9.5292], [8.2896, 9.4314, -0.1132], [10.972, 7.7238, -6.2341], [7.6404, 9.3948, -3.1215], [11.6012, 7.6615, -3.2144], [8.5509, 9.4131, -6.4883], [10.7052, 7.6787, 0.1403], [7.3891, 9.4278, 3.1683], [11.3618, 7.6613, 3.1454], [14.6339, 5.9838, -0.1435], [4.6204, 4.3513, -6.2711], [13.9663, 5.96, -3.1742], [5.2574, 4.2775, -3.2023], [14.8663, 5.9646, -6.4573], [4.3527, 4.2941, 0.1539], [13.7242, 5.993, 3.2218], [5.5272, 4.3229, -9.577], [14.7231, 9.2544, -0.2976], [17.2846, 7.7131, -6.2049], [13.9816, 9.3875, -3.18], [5.2776, 7.729, -3.2009], [14.8846, 9.3869, -6.4762], [17.0581, 7.6677, 0.1092], [13.7251, 9.3346, 3.2971], [5.0238, 7.7286, 3.1278], [13.9061, 2.5658, -3.0736]]}}}, {"form": 2, "energy, eV": {"r²SCAN": 0.01, "PBEsol": 0.03, "RPBE": 0.02}, "in r²SCAN": {"parts": [{"part": "Al on Au's site", "site's multiplicity and symmetry": "2, m"}, {"part": "Au interstitial", "neighbours": {"Al": "2 at 2.45, 1 at 2.47, 1 at 2.49, 1 at 3.01", "Au": "1 at 2.78, 2 at 2.85"}}], "the parts' distances from each other, from an antisite's lattice site": [2.32], "other atoms far off any site, with that distance": [["Al", 0.7], ["Al", 0.7]], "its vibrations' entropy over form 1's, with thermal expansion, in k": -0.7, "its share of these defects at 300 °C": 0.12}}, {"form": 3, "energy, eV": {"r²SCAN": 0.03, "PBEsol": 0.02, "RPBE": 0.02}, "in r²SCAN": {"parts": [{"part": "Al interstitial", "neighbours": {"Au": "1 at 2.53, 2 at 2.63, 1 at 2.65, 1 at 2.71, 1 at 2.74", "Al": "2 at 2.56, 1 at 2.61, 1 at 2.72"}}], "other atoms far off any site, with that distance": [["Al", 0.91]], "its vibrations' entropy over form 1's, with thermal expansion, in k": 0.3, "its share of these defects at 300 °C": 0.47}}, {"form": 4, "energy, eV": {"r²SCAN": 0.07, "PBEsol": 0.11, "RPBE": 0.07}, "in r²SCAN": {"parts": [{"part": "Al interstitial", "neighbours": {"Au": "1 at 2.54, 2 at 2.59, 1 at 2.68, 1 at 2.89, 1 at 2.92", "Al": "1 at 2.59, 1 at 2.66, 1 at 2.70, 1 at 2.93"}}], "dumbbell": "Al and Al share Al's site, 2.70 Å apart along about ⟨010⟩.", "other atoms far off any site, with that distance": [["Al", 1.5]], "its vibrations' entropy over form 1's, with thermal expansion, in k": 0.1, "its share of these defects at 300 °C": 0.09}}, {"form": 5, "energy, eV": {"r²SCAN": 0.26, "PBEsol": 0.24, "RPBE": 0.2}, "in r²SCAN": {"parts": [{"part": "Al on Au's site", "site's multiplicity and symmetry": "2, m"}, {"part": "Au interstitial", "neighbours": {"Al": "3 at 2.47, 1 at 2.54, 1 at 2.62", "Au": "1 at 2.78, 1 at 2.94, 2 at 2.96"}}], "dumbbell": "Au and Al share Al's site, 2.47 Å apart.", "the parts' distances from each other, from an antisite's lattice site": [2.07], "other atoms far off any site, with that distance": [["Al", 1.2]]}}, {"form": 6, "energy, eV": {"r²SCAN": 0.27, "PBEsol": 0.28, "RPBE": 0.21}, "in r²SCAN": {"parts": [{"part": "Al interstitial", "neighbours": {"Au": "1 at 2.47, 1 at 2.52, 1 at 2.60, 1 at 2.63, 1 at 2.74", "Al": "1 at 2.59, 1 at 2.65, 1 at 2.80, 1 at 3.00"}}], "dumbbell": "Al and Al share Al's site, 2.59 Å apart along about ⟨110⟩.", "other atoms far off any site, with that distance": [["Al", 1.25]], "its vibrations' entropy over form 1's, with thermal expansion, in k": 2.2, "its share of these defects at 300 °C": 0.02}}, {"form": 7, "energy, eV": {"r²SCAN": 0.39, "PBEsol": 0.43, "RPBE": 0.32}, "in r²SCAN": {"parts": [{"part": "Al on Au's site", "site's multiplicity and symmetry": "2, m"}, {"part": "Au interstitial", "neighbours": {"Al": "3 at 2.45, 1 at 2.52, 1 at 2.67", "Au": "1 at 2.79, 2 at 2.84"}}], "the parts' distances from each other, from an antisite's lattice site": [2.41], "other atoms far off any site, with that distance": [["Al", 0.71], ["Al", 0.71]]}}, {"form": 8, "energy, eV": {"r²SCAN": 0.64, "PBEsol": 0.7, "RPBE": 0.52}, "in r²SCAN": {"parts": [{"part": "Al interstitial", "neighbours": {"Au": "1 at 2.56, 1 at 2.58, 2 at 2.62, 1 at 2.92, 1 at 2.97", "Al": "1 at 2.56, 1 at 2.60, 1 at 2.63, 1 at 2.69"}}], "dumbbell": "Al and Al share Al's site, 2.60 Å apart along about ⟨010⟩.", "other atoms far off any site, with that distance": [["Al", 1.46]]}}], "hops, with energies likewise": [{"hop": 1, "from form": 1, "to form": 4, "moves": ["Al goes 1.18 Å along about ⟨120⟩, from Al's site to off the sites"], "saddle, eV": {"r²SCAN": 0.1, "PBEsol": 0.12, "RPBE": 0.08}, "r²SCAN Vineyard prefactor from form 1, THz": 1.1}, {"hop": 2, "from form": 1, "to form": 6, "moves": ["Al goes 2.48 Å, from off the sites to Al's site", "Al goes 2.44 Å, from Al's site to off the sites", "Al goes 1.6 Å, from Al's site to off the sites"], "saddle, eV": {"r²SCAN": 0.48, "PBEsol": 0.48, "RPBE": 0.39}, "r²SCAN Vineyard prefactor from form 1, THz": 6.6, "note": "To within 0.15 Å, its saddle is also that of this hop in another orientation, and they share its rate in the diffusion."}, {"hop": 3, "from form": 1, "to form": 5, "moves": ["Al goes 2.27 Å, from off the sites to Au's site", "Au goes 2.07 Å, from Au's site to off the sites", "Al goes 1.2 Å, from Al's site to off the sites", "Al swings aside and back"], "saddle, eV": {"r²SCAN": 0.5, "PBEsol": 0.5, "RPBE": 0.38}}, {"hop": 4, "from form": 1, "to form": 6, "moves": ["Al goes 2.26 Å, from Al's site to off the sites", "Al goes 1.91 Å, from off the sites to Al's site", "Al goes 1.64 Å, from Al's site to off the sites"], "saddle, eV": {"r²SCAN": 0.54, "PBEsol": 0.51, "RPBE": 0.42}, "r²SCAN Vineyard prefactor from form 1, THz": 6.1, "note": "To within 0.15 Å, its saddle is also that of hop 5, and they share its rate in the diffusion."}, {"hop": 5, "from form": 1, "to form": 1, "moves": ["Al goes 3.01 Å, from Al's site to Al's site", "Al goes 2.53 Å, from Al's site to off the sites", "Al goes 2.01 Å, from off the sites to Al's site"], "saddle, eV": {"r²SCAN": 0.54, "PBEsol": 0.51, "RPBE": 0.42}, "r²SCAN Vineyard prefactor from form 1, THz": 6.1, "note": "To within 0.15 Å, its saddle is also that of hop 4, and they share its rate in the diffusion."}, {"hop": 6, "from form": 8, "to form": 1, "moves": ["Al goes 3.35 Å", "Al goes 1.39 Å, from off the sites to Al's site"], "saddle, eV": {"r²SCAN": 0.64, "PBEsol": 0.7, "RPBE": 0.52}, "note": "To within 0.15 Å, its saddle is also that of hop 7, and they share its rate in the diffusion."}, {"hop": 7, "from form": 8, "to form": 6, "moves": ["Al goes 1.44 Å, from Al's site to off the sites", "Al goes 1.28 Å, from off the sites to Al's site", "Al goes 1.09 Å along about ⟨010⟩"], "saddle, eV": {"r²SCAN": 0.64, "PBEsol": 0.7, "RPBE": 0.52}, "note": "To within 0.15 Å, its saddle is also that of hop 6, and they share its rate in the diffusion."}, {"hop": 8, "from form": 5, "to form": 7, "moves": ["Au goes 2.36 Å along about ⟨1-22⟩"], "saddle, eV": {"r²SCAN": 0.71, "PBEsol": 0.72, "RPBE": 0.55}, "r²SCAN Vineyard prefactor from form 1, THz": 3.3, "note": "To within 0.15 Å, its saddle is also that of this hop in another orientation, and they share its rate in the diffusion."}, {"hop": 9, "from form": 1, "to form": 1, "moves": ["Al goes 2.47 Å along about ⟨01-2⟩, from off the sites to Al's site", "Al goes 2.0 Å, from Al's site to off the sites"], "saddle, eV": {"r²SCAN": 0.76, "PBEsol": 0.78, "RPBE": 0.64}, "r²SCAN Vineyard prefactor from form 1, THz": 2.4}, {"hop": 10, "from form": 7, "to form": 1, "moves": ["Al goes 2.44 Å, from Au's site to off the sites", "Au goes 2.34 Å, from off the sites to Au's site"], "saddle, eV": {"r²SCAN": 0.75, "PBEsol": 0.83, "RPBE": 0.61}, "r²SCAN Vineyard prefactor from form 1, THz": 0.25}], "directions": {"across (100)": {"the hops in one period of r²SCAN's route, each in some orientation and sense": [4, 2], "limiting hop": {"r²SCAN": 4, "PBEsol": 5, "RPBE": 5}, "migration barrier, eV": {"r²SCAN": 0.54, "PBEsol": 0.51, "RPBE": 0.42, "spread": "0.11 eV, or 23% of their mean size"}, "activation energy, with its formation, eV": {"r²SCAN": 2.5, "PBEsol": 2.48, "RPBE": 2.14, "spread": "0.37 eV, or 15% of their mean size"}, "r²SCAN migration volume": 4.3, "rates": {"r²SCAN unstable mode, i THz": 2.2, "r²SCAN Vineyard prefactor from form 1, in the fixed cell, THz": 6.1, "modes too soft to be harmonic, which count as 0.7 THz, with a slightly unstable one negative": [0.6], "prefactor with thermal expansion, as used, THz": 31.0, "prefactor in a method with another limiting hop or lowest form, from r²SCAN's vibrations of those, with thermal expansion, as used, THz": {"PBEsol": 31.0, "RPBE": 31.0}, "log10 of the passages over one such saddle each way, per second, over the number of defects in the lowest form": {"100 °C": {"r²SCAN": 6.2, "PBEsol": 6.6, "RPBE": 7.8, "spread": 1.6}, "300 °C": {"r²SCAN": 8.8, "PBEsol": 9.0, "RPBE": 9.8, "spread": 1.0}, "400 °C": {"r²SCAN": 9.5, "PBEsol": 9.7, "RPBE": 10.3, "spread": 0.8}}}, "log10 of the defect's own diffusion coefficient at 300 °C, in cm²/s": {"r²SCAN": -5.9, "PBEsol": -5.7, "RPBE": -5.0}, "limiting saddle, in r²SCAN": {"moving atoms": [{"element": "Al", "off the straight line": 0.22, "neighbours": {"Au": "2 at 2.50, 1 at 2.71, 1 at 2.85, 1 at 2.86, 1 at 3.17", "Al": "1 at 2.64, 1 at 2.66, 1 at 2.67, 1 at 2.73"}, "Bader charge": 1.47, "Bader volume": 8.6}, {"element": "Al", "off the straight line": 0.08, "neighbours": {"Au": "1 at 2.45, 2 at 2.60, 1 at 2.66", "Al": "1 at 2.64, 1 at 2.74, 1 at 2.88, 1 at 3.15"}, "Bader charge": 1.66, "Bader volume": 8.5}, {"element": "Al", "off the straight line": 0.15, "neighbours": {"Au": "1 at 2.45, 1 at 2.51, 2 at 2.60, 1 at 3.10", "Al": "1 at 2.66, 1 at 2.89, 1 at 3.13"}, "Bader charge": 1.73, "Bader volume": 8.0}], "structure": {"elements, in order": "Al49Au48", "positions": [[5.8795, 2.5013, -1.06], [13.3512, 0.8463, -5.249], [6.4846, 3.6185, -5.1339], [2.9735, 0.8687, -2.0098], [6.0816, 2.5106, -7.6078], [13.6244, 0.8048, -11.5822], [3.94, 2.5455, -10.6282], [3.1756, 0.8348, -8.3775], [12.2205, 2.5457, -1.091], [7.0638, 0.7937, -5.1858], [10.0607, 2.3466, -4.2656], [9.2347, 0.8074, -2.0262], [12.4617, 2.5077, -7.5166], [7.307, 0.8584, -11.5226], [10.2662, 2.5669, -10.6326], [9.4821, 0.8746, -8.4101], [12.2226, 5.947, -1.1127], [8.8374, 4.6967, -4.6184], [11.0129, 6.2275, -4.6539], [9.2764, 4.3421, -1.9446], [12.457, 5.9526, -7.4806], [6.767, 4.2668, 1.1236], [9.7901, 5.9902, 2.0339], [9.5002, 4.2769, -8.4262], [12.2307, 9.5329, -1.036], [7.0578, 7.5925, -5.136], [9.9787, 9.3304, -4.3191], [9.2193, 7.6746, -2.0817], [12.0714, 9.6327, 5.1279], [6.7671, 7.744, 1.1735], [9.7853, 9.4446, 2.0132], [8.9497, 7.7508, 4.1321], [5.8268, 6.0318, -1.0115], [13.3659, 4.235, -5.1883], [16.3115, 5.9283, -4.3017], [2.749, 4.2885, -2.0397], [6.1787, 5.9847, -7.444], [13.1348, 4.278, 1.1688], [16.0881, 6.0187, 2.0337], [3.0575, 4.2846, -8.516], [5.8876, 9.3837, -1.1646], [13.3768, 7.7698, -5.2529], [16.3406, 9.3866, -4.2807], [15.5476, 7.6786, -2.0446], [5.6389, 9.3573, 5.252], [13.0937, 7.6943, 1.1122], [16.0975, 9.3828, 2.0722], [15.3531, 7.6899, 4.337], [16.265, 2.6442, -4.2954], [1.9678, 2.5619, -0.1031], [4.5772, 0.9261, -6.1686], [5.2903, 0.9381, -3.2532], [2.1832, 2.5663, -6.5006], [4.3505, 0.8182, 0.201], [14.2133, 2.4975, -9.5275], [5.5185, 0.7956, -9.5645], [8.3187, 2.5627, -0.1075], [10.9423, 0.808, -6.2388], [7.6743, 2.6141, -3.0456], [11.6242, 0.7744, -3.1194], [8.5227, 2.5588, -6.469], [10.7091, 0.8438, 0.1428], [7.8871, 2.5912, -9.5024], [11.8475, 0.8407, -9.5602], [8.2905, 6.0291, -0.0741], [10.9352, 4.1874, -6.2603], [7.5263, 6.0154, -2.953], [11.598, 4.1787, -3.1505], [8.6163, 6.174, -6.6214], [10.7139, 4.2723, 0.1701], [7.3907, 5.952, 3.1547], [11.8749, 4.283, -9.5406], [8.3021, 9.3744, -0.1442], [11.0356, 7.9021, -6.5216], [7.637, 9.4057, -3.1577], [11.608, 7.8889, -2.9518], [8.5365, 9.3447, -6.4855], [10.701, 7.7026, 0.0929], [7.4102, 9.4946, 3.1775], [11.3468, 7.7148, 3.1568], [14.6273, 5.9812, -0.1174], [4.5062, 4.3012, -6.4091], [13.8882, 6.0491, -3.2017], [5.1621, 4.2698, -2.9865], [14.846, 5.9738, -6.4774], [4.3386, 4.2521, 0.1056], [13.7118, 6.0687, 3.1818], [5.4995, 4.3101, -9.5417], [14.6407, 9.4131, -0.1308], [17.2874, 7.6515, -6.1749], [13.9994, 9.4065, -3.15], [5.2278, 7.6654, -3.1846], [14.9217, 9.4337, -6.4676], [16.9976, 7.7496, 0.1473], [13.7384, 9.351, 3.1592], [5.0475, 7.6801, 3.1852], [13.9535, 2.4811, -3.1398]]}}}, "along b": {"the hops in one period of r²SCAN's route, each in some orientation and sense": [1, 1], "limiting hop": {"r²SCAN": 1, "PBEsol": 1, "RPBE": 1}, "migration barrier, eV": {"r²SCAN": 0.1, "PBEsol": 0.12, "RPBE": 0.08, "spread": "0.04 eV, or 41% of their mean size"}, "activation energy, with its formation, eV": {"r²SCAN": 2.06, "PBEsol": 2.09, "RPBE": 1.79, "spread": "0.30 eV, or 15% of their mean size"}, "r²SCAN migration volume": 1.1, "rates": {"r²SCAN unstable mode, i THz": 1.6, "r²SCAN Vineyard prefactor from form 1, in the fixed cell, THz": 1.1, "prefactor with thermal expansion, as used, THz": 1.6, "log10 of the passages over one such saddle each way, per second, over the number of defects in the lowest form": {"100 °C": {"r²SCAN": 10.9, "PBEsol": 10.5, "RPBE": 11.1, "spread": 0.6}, "300 °C": {"r²SCAN": 11.3, "PBEsol": 11.1, "RPBE": 11.5, "spread": 0.4}, "400 °C": {"r²SCAN": 11.5, "PBEsol": 11.3, "RPBE": 11.6, "spread": 0.3}}}, "log10 of the defect's own diffusion coefficient at 300 °C, in cm²/s": {"r²SCAN": -4.4, "PBEsol": -4.6, "RPBE": -4.3}, "limiting saddle, in r²SCAN": {"moving atoms": [{"element": "Al", "off the straight line": 0.0, "neighbours": {"Au": "2 at 2.50, 1 at 2.62, 1 at 2.69", "Al": "1 at 2.61, 1 at 2.68, 1 at 2.70"}}], "structure": {"elements, in order": "Al49Au48", "positions": [[5.8674, 2.5925, -1.0396], [13.34, 0.8746, -5.2122], [6.2387, 2.3802, -5.0867], [2.8672, 0.8538, -2.0144], [6.0924, 2.6076, -7.7128], [13.6252, 0.8501, -11.531], [3.9324, 2.5924, -10.6392], [3.1211, 0.8555, -8.4737], [12.1977, 2.5535, -1.121], [6.6758, -0.1925, -5.1274], [9.9416, 2.5527, -4.2748], [9.2836, 0.8442, -1.994], [12.4413, 2.5504, -7.4816], [7.2748, 0.8458, -11.5528], [10.2904, 2.5607, -10.6061], [9.4591, 0.8766, -8.3493], [12.1977, 5.9453, -1.164], [7.1582, 4.7441, -5.2183], [9.9381, 5.9605, -4.3315], [9.2586, 4.3087, -2.0182], [12.451, 5.9741, -7.4637], [6.7969, 4.3318, 1.1364], [9.7748, 5.9914, 2.0386], [9.4853, 4.2859, -8.4017], [12.1939, 9.3156, -1.3111], [7.0378, 7.7341, -5.2136], [9.9987, 9.3688, -4.2996], [9.2834, 7.7116, -2.0248], [11.949, 9.3881, 5.2918], [6.7777, 7.7215, 1.1143], [9.7178, 9.4339, 2.0415], [9.0619, 7.7666, 4.2374], [5.8633, 5.9722, -1.1317], [13.3561, 4.2293, -5.2197], [16.3487, 5.9864, -4.2929], [2.9625, 4.2443, -2.061], [6.116, 6.0509, -7.5388], [13.1173, 4.2748, 1.1324], [16.0381, 6.0314, 2.0287], [3.1939, 4.283, -8.3884], [5.8556, 9.4394, -1.1165], [13.3817, 7.6417, -5.2041], [16.36, 9.4213, -4.2719], [15.5867, 7.6556, -2.0977], [5.6312, 9.424, 5.2092], [13.166, 7.4206, 1.1185], [15.9936, 9.4261, 2.0314], [15.3641, 7.6468, 4.3348], [16.199, 2.5395, -4.28], [1.9682, 2.5698, -0.1113], [4.5849, 0.8127, -6.3481], [5.2409, 0.8621, -3.1065], [2.2182, 2.55, -6.5065], [4.3492, 0.8512, 0.1471], [14.2209, 2.6082, -9.493], [5.5226, 0.8372, -9.5813], [8.3035, 2.5763, -0.0404], [10.8817, 0.8852, -6.1789], [7.6758, 2.5554, -2.9602], [11.5882, 0.8365, -3.2064], [8.4606, 2.6524, -6.447], [10.7034, 0.8578, 0.1622], [7.9164, 2.5773, -9.5338], [11.8658, 0.8519, -9.5154], [8.3117, 6.0077, -0.1238], [10.9327, 4.2515, -6.2111], [7.6397, 6.0317, -3.0636], [11.574, 4.278, -3.2148], [8.6231, 6.126, -6.6394], [10.6975, 4.2607, 0.141], [7.4122, 6.0418, 3.1573], [11.854, 4.2899, -9.5299], [8.2886, 9.4189, -0.1359], [10.9668, 7.6831, -6.2021], [7.6389, 9.3683, -3.1337], [11.6028, 7.619, -3.2392], [8.5512, 9.4031, -6.477], [10.7236, 7.7032, 0.1387], [7.3769, 9.4124, 3.1835], [11.3809, 7.7257, 3.1041], [14.668, 5.9175, -0.2239], [4.6513, 4.2768, -6.2172], [13.9792, 5.9325, -3.1766], [5.2921, 4.2411, -3.246], [14.897, 5.9474, -6.4547], [4.3648, 4.302, 0.1589], [13.7218, 5.9764, 3.2485], [5.5279, 4.3551, -9.5856], [14.6531, 9.3019, -0.2322], [17.2837, 7.7124, -6.1986], [13.9929, 9.394, -3.1895], [5.278, 7.7053, -3.1908], [14.8869, 9.3871, -6.4011], [17.0351, 7.6944, 0.1118], [13.7521, 9.3757, 3.4106], [5.0028, 7.736, 3.1167], [13.9274, 2.5746, -3.1098]]}}}, "across (001)": {"the hops in one period of r²SCAN's route, each in some orientation and sense": [9, 3, 8, 10], "limiting hop": {"r²SCAN": 9, "PBEsol": 10, "RPBE": 9}, "migration barrier, eV": {"r²SCAN": 0.76, "PBEsol": 0.83, "RPBE": 0.64, "spread": "0.19 eV, or 25% of their mean size"}, "activation energy, with its formation, eV": {"r²SCAN": 2.72, "PBEsol": 2.8, "RPBE": 2.36, "spread": "0.44 eV, or 17% of their mean size"}, "r²SCAN migration volume": 4.4, "rates": {"r²SCAN unstable mode, i THz": 2.7, "r²SCAN Vineyard prefactor from form 1, in the fixed cell, THz": 2.4, "prefactor with thermal expansion, as used, THz": 13.0, "prefactor in a method with another limiting hop or lowest form, from r²SCAN's vibrations of those, with thermal expansion, as used, THz": {"PBEsol": 5.1}, "log10 of the passages over one such saddle each way, per second, over the number of defects in the lowest form": {"100 °C": {"r²SCAN": 2.9, "PBEsol": 1.5, "RPBE": 4.4, "spread": 2.9}, "300 °C": {"r²SCAN": 6.4, "PBEsol": 5.4, "RPBE": 7.4, "spread": 2.0}, "400 °C": {"r²SCAN": 7.4, "PBEsol": 6.5, "RPBE": 8.3, "spread": 1.8}}}, "log10 of the defect's own diffusion coefficient at 300 °C, in cm²/s": {"r²SCAN": -9.0, "PBEsol": -9.6, "RPBE": -7.9}, "limiting saddle, in r²SCAN": {"moving atoms": [{"element": "Al", "off the straight line": 0.1, "neighbours": {"Au": "1 at 2.37, 1 at 2.47, 1 at 2.59", "Al": "1 at 2.54, 1 at 2.58, 1 at 2.73, 1 at 2.98"}}, {"element": "Al", "off the straight line": 0.16, "neighbours": {"Au": "1 at 2.52, 1 at 2.58, 1 at 2.61, 1 at 2.73, 1 at 2.78, 1 at 2.83", "Al": "1 at 2.54, 1 at 2.60, 1 at 2.74, 1 at 2.83"}}], "structure": {"elements, in order": "Al49Au48", "positions": [[5.8957, 2.5952, -1.1566], [13.3499, 0.8887, -5.181], [5.9284, 2.7311, -6.1622], [2.8652, 0.8718, -2.077], [6.9991, 1.0948, -7.7784], [13.6325, 0.8668, -11.5765], [3.8788, 2.6445, -10.6709], [3.216, 0.8697, -8.4363], [12.2067, 2.5777, -1.1618], [7.1529, 0.5874, -4.9961], [10.0559, 2.5827, -4.215], [9.1883, 0.8727, -2.0493], [12.4562, 2.5327, -7.5013], [7.2918, 0.8127, -11.6884], [10.3538, 2.5825, -10.6578], [9.6474, 0.9046, -8.4422], [12.2161, 5.9644, -1.0964], [7.1922, 4.6655, -5.0231], [9.9299, 5.9962, -4.331], [9.1993, 4.2907, -2.0601], [12.4233, 5.9824, -7.432], [6.7371, 4.3106, 1.1137], [9.6967, 5.9126, 2.0674], [9.4585, 4.231, -8.3874], [12.1697, 8.9436, -1.1415], [7.0316, 7.7275, -5.1959], [9.9925, 9.3893, -4.308], [9.3153, 7.7524, -1.9816], [11.9151, 9.3892, 5.1763], [6.775, 7.6937, 1.1344], [9.7596, 9.3869, 2.1084], [8.9935, 7.7076, 4.2604], [5.8298, 6.021, -1.1219], [13.3587, 4.2499, -5.2241], [16.3047, 6.0898, -4.1949], [2.8856, 4.282, -2.0568], [6.1367, 5.9884, -7.5294], [13.0941, 4.2511, 1.1499], [16.1259, 5.9604, 2.0684], [3.2134, 4.2627, -8.3585], [5.8748, 9.4455, -1.0889], [13.3274, 7.7859, -5.2116], [16.2924, 9.418, -4.3589], [15.5573, 7.6964, -2.0474], [5.6219, 9.3903, 5.2319], [13.1601, 7.651, 1.2032], [16.0295, 9.4015, 2.0378], [15.3675, 7.6353, 4.2986], [16.2538, 2.5899, -4.3222], [1.9637, 2.5848, -0.1512], [4.6575, 0.611, -6.2702], [5.2349, 0.915, -3.2255], [2.2459, 2.533, -6.5103], [4.3509, 0.865, 0.0338], [14.2194, 2.5897, -9.4739], [5.4836, 0.932, -9.783], [8.2966, 2.6113, -0.1044], [10.9271, 0.8939, -6.1791], [7.621, 2.5853, -3.2153], [11.5786, 0.804, -3.1742], [8.5145, 2.6323, -6.3151], [10.694, 0.8886, 0.0878], [7.9529, 2.5748, -9.6677], [11.9054, 0.804, -9.5986], [8.2724, 5.9789, -0.1305], [10.9273, 4.2321, -6.2201], [7.6261, 6.1198, -3.0128], [11.5794, 4.3623, -3.1915], [8.5779, 6.0669, -6.5729], [10.6921, 4.2572, 0.104], [7.3739, 5.9665, 3.1963], [11.8574, 4.3175, -9.4959], [8.2776, 9.4295, -0.0895], [10.919, 7.7247, -6.2199], [7.6762, 9.3962, -3.1176], [11.5932, 7.6369, -3.2567], [8.5373, 9.4085, -6.4788], [10.6352, 7.6073, 0.2892], [7.379, 9.3992, 3.192], [11.3497, 7.5997, 3.178], [14.6285, 5.9541, -0.0871], [4.4755, 4.6069, -6.1445], [13.9571, 5.9817, -3.1462], [5.2455, 4.2831, -3.1906], [14.7757, 6.0715, -6.4109], [4.3527, 4.2825, 0.0971], [13.7596, 5.9321, 3.2322], [5.5366, 4.2535, -9.5305], [14.6423, 9.4095, -0.2093], [17.2831, 7.6713, -6.2026], [13.9586, 9.429, -3.1521], [5.2596, 7.8067, -3.1608], [14.8952, 9.3692, -6.5385], [17.0007, 7.7093, 0.1328], [13.7026, 9.3061, 3.2954], [5.0214, 7.7316, 3.1303], [13.9212, 2.594, -3.1507]]}}}}, "for reference, copper's vacancy, calculated alike": {"migration barrier, eV": {"r²SCAN": 0.81, "PBEsol": 0.82, "RPBE": 0.69}, "activation energy, with its formation, eV": {"r²SCAN": 1.96, "PBEsol": 2.07, "RPBE": 1.68}}, "run_times": ["r²SCAN relaxation of the crystal, and its stresses in each functional, in our DFT code (8 atoms): 270 s on 16 vCPUs (AMD EPYC).", "r²SCAN relaxation in our DFT code, 3 runs (96 to 97 atoms): 26 to 40 s each on 16 vCPUs (AMD EPYC, Intel Xeon).", "r²SCAN single point, with a search for lower electronic states, in our DFT code, 17 runs (96 to 97 atoms): 18 to 41 s each on one H100.", "PBEsol single point, with a search for lower electronic states, in our DFT code, 17 runs (96 to 97 atoms): 12 to 33 s each on one H100.", "RPBE single point, with a search for lower electronic states, in our DFT code, 19 runs (96 to 97 atoms): 13 to 18 s each on one H100.", "r²SCAN vibrations in our DFT code, 2 runs (96 atoms): 24 s each on one H100.", "search for forms and paths on a learned potential (97 atoms): 1,772 s on 16 vCPUs (AMD EPYC).", "r²SCAN single points on proposed structures in our DFT code, 7 runs (97 atoms): 63 to 680 s each on 16 vCPUs (AMD EPYC, Intel Xeon).", "r²SCAN relaxation in our DFT code, 7 runs (97 atoms): 10 to 28 s each on one H100.", "r²SCAN climbing-image elastic band in our DFT code, 12 runs (97 atoms): 22 to 37 s each on one H100.", "r²SCAN single point, with a search for lower electronic states, in our DFT code, 2 runs (97 atoms): 583 to 721 s each on 16 vCPUs (Intel Xeon).", "PBEsol single point, with a search for lower electronic states, in our DFT code, 2 runs (97 atoms): 112 s each on 16 vCPUs (AMD EPYC).", "r²SCAN vibrations, for some of the atoms, in our DFT code, 30 runs (97 atoms): 78 to 120 s each on one H100.", "r²SCAN vibrations, for some of the atoms, in our DFT code, 9 runs (97 atoms): 2,074 to 7,752 s each on 16 vCPUs (AMD EPYC, Intel Xeon)."]}